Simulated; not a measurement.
{"series": "Local modes of Al_La–N_O in hexagonal La₂O₃, by charge", "what_changes": "the charge", "about": "These values are gathered from the members' own records, and the series may have further members that aren't given here. A pair of members is compared in the methods that have both. The methods disagree on it if two put it in opposite orders, each by more than any stated margin, and it's otherwise too close to tell if one is within that margin. Signs are counted likewise. A percentage is null where the mean size is within the margin. Agreement between methods doesn't show that they're right.", "quantities": [{"quantity": "the harmonic wavenumber of the highest local vibrational mode of the defect's light atoms and their neighbours, in cm⁻¹", "methods_and_checks": ["Plane-wave PAW DFT in VASP, by finite displacements, in cells of 64 to 224 sites. Each method relaxes the defect itself, on one fixed lattice. A mode counts as local only outside the host's phonon bands, so a defect with none may still vibrate faster than one whose mode lies in a gap between them. Another method's value is for the mode that is highest in r²SCAN, though it may not be that method's own highest. It's r²SCAN's value times their ratio, which may be from a smaller cell or fewer k-points. A small v is a vacancy. For modes of heavier atoms, r²SCAN passed a check against 45 measured lines in semiconductors, with none in an oxide. It found no mode for one. Its harmonic values of the rest were 2.0% off on average and 9% at worst, and its changes between defects in one host were 8% off, with the right sign in 269 of the 270 that were over 3%. HSE06 was about 2% off, and PBEsol and RPBE 3 to 4% too low."], "members": [{"member": "-1", "note": "In r²SCAN it lies 27% above the host's phonon bands. The light atom with the largest share is N (72%), which is nearest to Al at 1.86 Å and La at 2.41 Å.", "r²SCAN": 700.0, "HSE06": 702.0, "PBEsol": 678.0, "RPBE": 688.0}, {"member": "+2", "note": "In r²SCAN it lies 87% above the host's phonon bands. The light atom with the largest share is N (54%), which is nearest to O at 1.38 Å and Al at 1.93 Å.", "r²SCAN": 1031.0, "HSE06": 1119.0, "PBEsol": 1048.0, "RPBE": 1005.0}, {"member": "+4", "note": "In r²SCAN it lies 114% above the host's phonon bands. The light atom with the largest share is N (64%), which is nearest to O at 1.34 Å and O at 1.37 Å.", "r²SCAN": 1179.0, "HSE06": 1249.0, "PBEsol": 1161.0, "RPBE": 1135.0}], "agreement": {"margin": 10.0, "all methods": {"on_each_member's_sign": {"agree": 3, "disagree": 0}, "on_each_pair's_order": {"agree": 3, "disagree": 0}}, "HSE06 against r²SCAN": {"on_each_member's_sign": {"agree": 3, "disagree": 0}, "on_each_pair's_order": {"agree": 3, "disagree": 0}, "mean_difference": 53.3, "mean_absolute_difference_as_percent_of_the_mean_size": 5.5, "mean_absolute_difference_in_changes_between_members_as_percent_of_their_mean_size": 18.0}, "PBEsol against r²SCAN": {"on_each_member's_sign": {"agree": 3, "disagree": 0}, "on_each_pair's_order": {"agree": 3, "disagree": 0}, "mean_difference": -7.67, "mean_absolute_difference_as_percent_of_the_mean_size": 2.0, "mean_absolute_difference_in_changes_between_members_as_percent_of_their_mean_size": 8.1}, "RPBE against r²SCAN": {"on_each_member's_sign": {"agree": 3, "disagree": 0}, "on_each_pair's_order": {"agree": 3, "disagree": 0}, "mean_difference": -27.3, "mean_absolute_difference_as_percent_of_the_mean_size": 2.8, "mean_absolute_difference_in_changes_between_members_as_percent_of_their_mean_size": 6.7}}}]}